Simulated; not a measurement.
{"property": "how strain changes a point defect's energies", "host": "wurtzite AlN", "formula": "AlN", "defect": "Ti on a site of Al", "symbol": "Ti_Al", "method": "Plane-wave PAW DFT, in a supercell of 300 sites with one k-point at Γ, Gaussian smearing of 0.01 eV and no symmetry, at 0 K and without vibrations, dispersion or spin–orbit coupling. Each charge starts from its own lowest site, structure and spin, which a search of many sites, rebonded shapes and random moves had found in r²SCAN and HSE06, without strain and with an older build. HSE06 relaxed the atoms to 0.005 eV/Å without strain, and to 0.01 at each strain of the series. DD-r²SCAN and r²SCAN each moved the atoms again, without strain. Each method has its own lattice and elastic constants, and its cutoff's middle is 510 eV in HSE06, 570 eV in DD-r²SCAN and 570 eV in r²SCAN. DD-r²SCAN is a dielectric-dependent global hybrid on r²SCAN, whose 23.6% of exact exchange is the inverse of r²SCAN's optical permittivity. G₀W₀ gives only the slope of the host's gap, on r²SCAN's orbitals and lattice and among 6×6×2 k-points, and warned that its gap or screening isn't converged. Each relaxed cell was searched for lower electronic states, with an open shell's net spin held. A strained one starts from the unstrained structure and magnetic order, so another form may come lower under strain. Dipoles come from the stress less the perfect supercell's, averaged over the defect's own symmetry. Charged formation energies have Kumagai and Oba's correction, with r²SCAN's static permittivity and its slope in the strain. Their dipoles take the band edge's own slope, in place of the program's estimated offset.", "known_error": "Against measurements, and as a share of their mean size, HSE06 missed the volumes of 12 dopants in Si, Ge, GaAs and diamond by 20% on average, the pressure shifts of 16 levels in Si, Ge, GaAs and InP by 19%, and the traceless dipoles of 6 defects in Si and diamond by 26%, with every clear sign right. Most of those levels' shifts are largely the band's own. No other host was checked, and so no oxide or nitride.", "definitions": "Strain and stress are positive in tension. The conventional cell's a lies along x and its b in the plane of x and y, and tensors are listed as xx, yy, zz, yz, xz and xy. The elastic dipole is minus the formation energy's slope in the strain, with the atoms' chemical potentials fixed. The relaxation volume is that energy's slope in the pressure, where 1 Å³ is 6.24 meV/GPa. It's the crystal's change of volume at a fixed number of sites. An atom's listed neighbours are only its nearest, and may leave out bonds that are over about a tenth longer. A charged defect's values depend on where its electrons go, and have the Fermi level tied to the valence band's top unless they name the conduction band. Where a strain splits either edge, dipoles and slopes take its mean, while the series takes the highest valence state and the lowest conduction one. Under biaxial strain the crystal is a film on the named plane with a free face, and under uniaxial stress a bar along the named direction with free sides, both by linear elasticity. Slopes are for the printed orientation under each equivalent plane or direction. The series takes at each sign the one that lowers the energy most, as if the defect could turn. Each charge is oriented and turned by itself, so the difference of two charges' printed slopes needn't be a level's. The values hold only for the printed form and its copies under the host's symmetry. Any form on an unlike site or along an unlike bond (basal instead of along c, or the reverse) wasn't strained, though it can lie close in energy and have slopes of the other sign.", "notes": [], "host_crystal": {"space_group": "P6_3mc", "a_b_c_Å": {"HSE06": [3.105, 3.105, 4.968], "DD-r²SCAN": [3.094, 3.094, 4.951], "r²SCAN": [3.107, 3.107, 4.979]}, "volume_per_atom_Å3": {"HSE06": 10.37, "DD-r²SCAN": 10.26, "r²SCAN": 10.41}, "bulk_modulus_GPa": {"HSE06": 212, "DD-r²SCAN": 220, "r²SCAN": 210}, "elastic_constants_in_HSE06_GPa": {"C11": 406, "C12": 140, "C13": 110, "C33": 381, "C44": 123, "C66": 133}, "band_gap_eV": {"HSE06": 5.62, "DD-r²SCAN": 6.79, "r²SCAN": 4.91}, "gap_under_pressure_meV_per_GPa": {"HSE06": 43.7, "DD-r²SCAN": 43.8, "r²SCAN": 42.1, "G₀W₀": 47.5}, "dipole_to_add_per_unit_charge_for_the_conduction_band_in_HSE06_eV": [12.2, 12.2, 4.4, 0.0, 0.0, 0.0]}, "states": [{"charge": 1, "net_spin_μB": 0, "structure_in_HSE06": {"point_group_within_0.1_Å": "3m", "in_words": "One Ti has 4 N at 1.91 to 1.92 Å, and lies on a site of Al, which in the perfect crystal has 4 neighbours at a mean 1.89 Å.", "nearest_atoms_Å": ["Ti 0.00 0.00 0.00", "N 1.58 -0.91 -0.55", "N -1.58 -0.91 -0.55", "N 0.00 1.82 -0.55", "N 0.00 0.00 1.92"]}, "Bader_charges_and_volumes_in_HSE06": "Ti +2.12 e and 7.9 Å³; the perfect host's Al +2.48 e and 3.7 Å³; the perfect host's N -2.48 e and 17.0 Å³", "elastic_dipole_eV": {"HSE06": [1.3, 1.3, 7.3, 0.0, 0.0, 0.0], "DD-r²SCAN": [1.5, 1.5, 7.6, 0.0, 0.0, 0.0], "r²SCAN": [1.6, 1.6, 7.8, 0.0, 0.0, 0.0]}, "relaxation_volume_Å3": {"HSE06": 2.7, "DD-r²SCAN": 2.8, "r²SCAN": 3.0}, "relaxation_volume_with_the_Fermi_level_at_the_conduction_band_Å3": {"HSE06": 9.7, "DD-r²SCAN": 9.8, "r²SCAN": 9.8}, "slopes_of_the_formation_energy": {"meV_per_%_of_biaxial_strain": {"(0 0 1)": {"HSE06": 16, "DD-r²SCAN": 13, "r²SCAN": 10}}, "meV_per_%_of_strain_under_uniaxial_stress": {"[1 0 0], [1 1 0], [0 1 0]": {"HSE06": 6, "DD-r²SCAN": 5, "r²SCAN": 4}}}}, {"charge": 0, "net_spin_μB": 1, "structure_in_HSE06": {"point_group_within_0.04_Å": "m", "in_words": "One Ti has 4 N at 1.96 to 2.06 Å, and lies on a site of Al, which in the perfect crystal has 4 neighbours at a mean 1.89 Å. The largest moments, in μB, are 0.82 on Ti.", "nearest_atoms_Å": ["Ti 0.00 0.00 0.00", "N -1.64 0.95 -0.50", "N 0.04 -1.93 -0.52", "N 1.69 0.93 -0.52", "N 0.01 -0.01 2.06"]}, "Bader_charges_and_volumes_in_HSE06": "Ti +1.84 e and 9.0 Å³", "elastic_dipole_eV": {"HSE06": [8.6, 7.7, 3.4, 0.2, -0.4, -0.8], "DD-r²SCAN": [9.2, 8.2, 3.7, 0.2, -0.4, -0.8], "r²SCAN": [8.5, 7.5, 3.3, 0.2, -0.4, -0.8]}, "relaxation_volume_Å3": {"HSE06": 4.8, "DD-r²SCAN": 5.0, "r²SCAN": 4.8}, "slopes_of_the_formation_energy": {"meV_per_%_of_biaxial_strain": {"(0 0 1)": {"HSE06": -143, "DD-r²SCAN": -153, "r²SCAN": -142}}, "meV_per_%_of_strain_under_uniaxial_stress": {"[1 0 0], [0 1 0]": {"HSE06": -56, "DD-r²SCAN": -61, "r²SCAN": -57}, "[1 1 0]": {"HSE06": -39, "DD-r²SCAN": -43, "r²SCAN": -39}}}}, {"charge": -1, "net_spin_μB": 2, "structure_in_HSE06": {"point_group_within_0.04_Å": "3m", "in_words": "One Ti has 4 N at 2.07 to 2.21 Å and 3 Al at 2.92 Å, and lies 0.21 Å from a site of Al, which in the perfect crystal has 4 neighbours at a mean 1.89 Å. The largest moments, in μB, are 1.50 on Ti.", "nearest_atoms_Å": ["Ti 0.00 0.00 0.00", "N -1.75 1.01 -0.43", "N 0.00 -2.02 -0.43", "N 1.75 1.01 -0.43", "N 0.00 0.00 2.21", "Al -1.59 0.92 -2.27", "Al 0.00 -1.84 -2.27", "Al 1.59 0.92 -2.27"]}, "Bader_charges_and_volumes_in_HSE06": "Ti +1.48 e and 10.5 Å³", "elastic_dipole_eV": {"HSE06": [15.9, 15.9, -0.5, 0.0, 0.0, 0.0], "DD-r²SCAN": [17.1, 17.1, 0.3, 0.0, 0.0, 0.0], "r²SCAN": [15.4, 15.4, -1.0, 0.0, 0.0, 0.0]}, "relaxation_volume_Å3": {"HSE06": 7.4, "DD-r²SCAN": 7.8, "r²SCAN": 7.0}, "relaxation_volume_with_the_Fermi_level_at_the_conduction_band_Å3": {"HSE06": 0.4, "DD-r²SCAN": 0.8, "r²SCAN": 0.3}, "slopes_of_the_formation_energy": {"meV_per_%_of_biaxial_strain": {"(0 0 1)": {"HSE06": -322, "DD-r²SCAN": -340, "r²SCAN": -313}}, "meV_per_%_of_strain_under_uniaxial_stress": {"[1 0 0], [1 1 0], [0 1 0]": {"HSE06": -114, "DD-r²SCAN": -121, "r²SCAN": -112}}}}], "levels": [{"transition": "(+1/0)", "above_the_valence_band_eV": {"HSE06": 3.55, "DD-r²SCAN": 3.96, "r²SCAN": 3.23}, "growth_of_its_distance_from_the_valence_band_meV_per_GPa": {"HSE06": 13, "DD-r²SCAN": 14, "r²SCAN": 11}, "growth_of_its_distance_from_the_conduction_band_meV_per_GPa": {"HSE06": 30, "DD-r²SCAN": 30, "r²SCAN": 31}}, {"transition": "(0/-1)", "above_the_valence_band_eV": {"HSE06": 4.93, "DD-r²SCAN": 5.4, "r²SCAN": 4.38}, "growth_of_its_distance_from_the_valence_band_meV_per_GPa": {"HSE06": 16, "DD-r²SCAN": 18, "r²SCAN": 14}, "growth_of_its_distance_from_the_conduction_band_meV_per_GPa": {"HSE06": 28, "DD-r²SCAN": 26, "r²SCAN": 28}}], "agreement_of_the_methods": "Each of the defect's volumes and slopes has 3 methods. Of the 15 that aren't close to zero, they agree on every sign, and their range is a median 8% of the largest size. They agree on the order of the charges' volumes.", "series_in_HSE06": {"hydrostatic_pressure": {"volume_change_%": [-1.5, 0.0, 1.5], "pressure_GPa": [3.27, 0.0, -3.08], "band_gap_eV": [5.761, 5.623, 5.485], "charge_+1": {"change_in_formation_energy_meV": [55, 0, -52], "the_same_at_the_conduction_band_meV": [193, 0, -190], "mean_distance_from_Ti_to_its_4_nearest_N_Å": [1.902, 1.909, 1.916]}, "charge_0": {"change_in_formation_energy_meV": [97, 0, -94], "mean_distance_from_Ti_to_its_4_nearest_N_Å": [1.994, 2.003, 2.012]}, "charge_-1": {"change_in_formation_energy_meV": [145, 0, -146], "mean_distance_from_Ti_to_its_4_nearest_N_Å": [2.092, 2.104, 2.115]}, "(+1/0)_above_the_valence_band_eV": [3.592, 3.551, 3.509], "(0/-1)_above_the_valence_band_eV": [4.983, 4.934, 4.883]}, "biaxial_strain_on_(0 0 1)": {"strain_%": [-2.0, -1.0, 0.0, 1.0, 2.0], "stress_GPa": [-10.51, -5.05, 0.0, 4.65, 8.92], "volume_change_per_unit_strain": 1.42, "band_gap_eV": [6.014, 5.84, 5.623, 5.405, 5.189], "rise_of_the_valence_top_beyond_its_mean_slope_meV": [28, -2, 0, -4, -15], "charge_+1": {"change_in_formation_energy_meV": [-15, -21, 0, 10, 9], "the_same_at_the_conduction_band_meV": [376, 196, 0, -208, -424], "mean_distance_from_Ti_to_its_4_nearest_N_Å": [1.894, 1.901, 1.909, 1.917, 1.925]}, "charge_0": {"change_in_formation_energy_meV": [275, 140, 0, -144, -290], "mean_distance_from_Ti_to_its_4_nearest_N_Å": [1.982, 1.992, 2.003, 2.014, 2.025]}, "charge_-1": {"change_in_formation_energy_meV": [604, 322, 0, -318, -629], "mean_distance_from_Ti_to_its_4_nearest_N_Å": [2.075, 2.09, 2.104, 2.117, 2.13]}, "(+1/0)_above_the_valence_band_eV": [3.841, 3.712, 3.551, 3.397, 3.252], "(0/-1)_above_the_valence_band_eV": [5.263, 5.115, 4.934, 4.76, 4.595]}, "uniaxial_stress_along_[1 0 0]_unless_another_is_named": {"strain_%": [-1.0, 0.0, 1.0], "stress_GPa": [-3.53, 0.0, 3.35], "volume_change_per_unit_strain": 0.51, "band_gap_eV": [5.698, 5.623, 5.544], "charge_+1": {"change_in_formation_energy_meV": [-8, 0, 4], "the_same_at_the_conduction_band_meV": [68, 0, -75], "mean_distance_from_Ti_to_its_4_nearest_N_Å": [1.906, 1.909, 1.912]}, "charge_0": {"direction": ["[1 1 0]", null, "[1 0 0]"], "change_in_formation_energy_meV": [37, 0, -61], "mean_distance_from_Ti_to_its_4_nearest_N_Å": [1.999, 2.003, 2.007]}, "charge_-1": {"change_in_formation_energy_meV": [112, 0, -116], "mean_distance_from_Ti_to_its_4_nearest_N_Å": [2.099, 2.104, 2.109]}, "(+1/0)_above_the_valence_band_eV": [3.595, 3.551, 3.486], "(0/-1)_above_the_valence_band_eV": [5.009, 4.934, 4.879]}}, "run_times": ["HSE06 relaxation and search for lower states of the perfect supercell, in the DFT code (300 atoms): 30 s on one H100.", "HSE06 relaxation and search for lower states, in the DFT code, 3 runs (300 atoms): 31 to 60 s each on one H200.", "HSE06 relaxations and searches for lower states under strain of the perfect supercell, in the DFT code, 4 runs (300 atoms): 50 to 97 s each on one H200.", "HSE06 relaxations and searches for lower states under strain, in the DFT code (300 atoms): 250 s on one H100.", "HSE06 relaxations and searches for lower states under strain, in the DFT code, 2 runs (300 atoms): 264 to 489 s each on one H200.", "DD-r²SCAN relaxation and search for lower states of the perfect supercell, in the DFT code (300 atoms): 43 s on one H200.", "DD-r²SCAN relaxation and search for lower states, in the DFT code (300 atoms): 50 s on one H200.", "DD-r²SCAN relaxation and search for lower states, in the DFT code, 2 runs (300 atoms): 61 to 104 s each on one H100.", "r²SCAN relaxation and search for lower states of the perfect supercell, in the DFT code (300 atoms): 66 s on 16 vCPUs (AMD EPYC).", "r²SCAN relaxation and search for lower states, in the DFT code, 3 runs (300 atoms): 165 to 223 s each on 16 vCPUs (AMD EPYC)."]}